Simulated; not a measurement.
{"subject": "The ideal tensile strength of the Σ5 (210)[001] symmetric tilt boundary of Cu (fcc), with Te in place of Cu", "series": ["Tensile strength of the Σ5 (210)[001] symmetric tilt boundary of Cu (fcc) with guests, at 7.0 atoms per nm²", "Tensile strength of grain boundaries of Cu (fcc) with Te"], "method": "Plane-wave PAW DFT in VASP 6.6.1 (our patched build, which its runs name), at 0 K, without vibrations or spin–orbit coupling. A periodic bicrystal is stretched along its boundaries' normal, with its width held at the bulk's and no shear strain, and its atoms are relaxed at each step. The strength is the highest normal stress on that path. r²SCAN, PBEsol and RPBE each have a path of their own, on their own lattice and with their own random shaking. The cell is too small for a crack or a dislocation to start locally, so this is an ideal strength, far above a real one. The cell has 30 sites, is 3.6 Å across at its narrowest, and has two equivalent boundaries about 12 Å apart. Their starting form was proposed by a search on potentials, relaxed by DFT in our DFT code, and scaled to VASP's lattice. Strains count from that clean cell's height. Each boundary has one Te atom for every 0.14 nm², started at the site that was lowest for it in a wider cell, though another may be lower at this coverage. Whether so much would gather there isn't tested. A large guest's path starts compressed, and that of a small one on a site may start stretched. The clean boundary is pulled in the same cell, which may be wider than its smallest repeat, and so weaker. The steps are of 3% strain, until the stress has fallen by a fifth, or for three steps after its highest. A bicrystal goes on past such a fall while it has slid more than it has opened, and for up to six steps after its highest while its stress is rising again. Two more, of 1.5% and 0.75%, then start from the highest point so far, and from any earlier peak that it fell a fifth from. Each step's start is shaken by 0.02 Å, and relaxed without symmetry, by an optimiser of ours, to 0.008 eV/Å, or until its stress is 30% under the highest. So a stress that is marked as not fully relaxed shows only where we stopped, and might have fallen to nothing. No test for saddles follows, and the highest point usually lies slightly past an instability. The datasets are Cu and Te, the cutoff is 450 eV, and the Gaussian smearing is 0.15 eV. The bicrystal's mesh is 9×7×1. Stresses are corrected for the basis's own (Pulay) stress, which was found from the bulk's energies, and is +0.9 GPa in r²SCAN. The k-points that are listed for the lattice's runs are counted before the crystal's symmetry reduced them. The paths have no spin.", "known_errors": "In our tests, other shaking and a finer k-mesh changed 15 strengths of six boundaries by a median 2%, but one by over 10% (Cu with Bi), and moved Cu's stresses before the peak by up to 9% of its strength, and Al's by about 5%. Merely rerunning an Ir boundary that rearranges changed its strength by up to 12%. Doubling the cell's narrow side lowered the strength of Mo's Σ5 (310) by 11%, and made the Σ3 (111) of Mo and W give way sooner too, but didn't change that of NiAl's Σ5 (310). A second code, our DFT code, with the unstretched cell's height and shear relaxed, gave seven r²SCAN strengths from 5% lower to 0.5% higher. ", "lab_check": "This sort passed its lab check, of the sign of a guest's effect in metals, but with no margin. By the median of two or three boundaries, r²SCAN had the right sign for 36 of 37 pairs of guest and metal that mechanical tests find embrittled, and for 4 of 6 that they find strengthened. Three of those six changes are within 2% of zero, and it wrongly has Th weaken Ir by about 30%. Two more pairs had too few values. Most of the measurements are loose, and the strengths' sizes are unchecked.", "doubts": ["Some of these results are doubtful; see the notes after them."], "the_clean_boundary": {"strain_percent_and_stress_GPa": {"r²SCAN": [[0.0, 0.1], [3.0, 5.1], [6.0, 9.4], [9.0, 12.8], [12.0, 15.6], [15.0, 17.8], [16.5, 18.8], [17.25, 19.2], [18.0, 10.7, "not fully relaxed"]], "PBEsol": [[0.0, 0.2], [3.0, 5.4], [6.0, 9.8], [9.0, 13.3], [12.0, 16.2], [15.0, 18.5], [18.0, 20.2], [21.0, 21.4], [21.75, 14.6, "not fully relaxed"], [22.5, 15.1, "not fully relaxed"], [24.0, 14.5, "not fully relaxed"]], "RPBE": [[0.0, -0.2], [3.0, 3.8], [6.0, 7.1], [9.0, 9.7], [12.0, 11.7], [15.0, 13.4], [18.0, 14.8], [18.75, 9.6, "not fully relaxed"], [19.5, 9.9, "not fully relaxed"], [21.0, 9.8, "not fully relaxed"]]}, "strength_GPa": {"r²SCAN": 19.2, "PBEsol": 21.4, "RPBE": 14.8}, "r²SCAN_at_the_highest_stress": {"mean_sideways_stress_GPa": 13.2, "shear_stress_on_the_plane_GPa": 0.0}, "r²SCAN_structures": {"most_stretched_bond": {"atoms": "Cu–Cu", "length_A": {"at_0_percent": 2.66, "at_the_highest_stress": 3.28}, "its_nearer_atom_from_a_boundary_A": 0.0}, "roomiest_hole": {"at_0_percent": {"radius_to_the_nearest_nucleus_A": 2.0, "that_atom's_first_distance_from_a_boundary_A": 2}, "at_the_highest_stress": {"radius_to_the_nearest_nucleus_A": 2.3, "that_atom's_first_distance_from_a_boundary_A": 0}, "at_18_percent_not_fully_relaxed": {"radius_to_the_nearest_nucleus_A": 2.9, "that_atom's_first_distance_from_a_boundary_A": 2}}, "largest_sideways_slip_between_neighbours_A": {"at_the_highest_stress": 0.1, "at_18_percent_not_fully_relaxed": 0.7}}}, "the_boundary_with_Te": {"strain_percent_and_stress_GPa": {"r²SCAN": [[0.0, -13.2], [3.0, -6.3], [6.0, -0.8], [9.0, 3.5], [12.0, 6.8], [15.0, 5.6], [18.0, 7.6], [19.5, 8.9], [20.25, 9.4], [21.0, 5.5, "not fully relaxed"], [24.0, 8.1], [24.75, 8.2], [25.5, 3.8, "not fully relaxed"], [27.0, 5.0, "not fully relaxed"]], "PBEsol": [[0.0, -12.8], [3.0, -5.7], [6.0, 0.1], [9.0, 4.6], [12.0, 8.0], [15.0, 10.5], [16.5, 11.6], [17.25, 12.0], [18.0, 7.3, "not fully relaxed"], [21.0, 7.2, "not fully relaxed"], [24.0, 7.7, "not fully relaxed"]], "RPBE": [[0.0, -9.8], [3.0, -4.5], [6.0, -0.2], [9.0, 3.2], [12.0, 5.8], [15.0, 7.6], [15.75, 4.9, "not fully relaxed"], [16.5, 4.8, "not fully relaxed"], [18.0, 4.5, "not fully relaxed"]]}, "last_stress_before_it_first_gave_way_GPa": {"r²SCAN": 6.8}, "strength_GPa": {"r²SCAN": 9.4, "PBEsol": 12.0, "RPBE": 7.6}, "r²SCAN_at_the_highest_stress": {"mean_sideways_stress_GPa": 5.8, "shear_stress_on_the_plane_GPa": 0.0}, "r²SCAN_structures": {"most_stretched_bond": {"atoms": "Cu–Te", "length_A": {"at_0_percent": 2.76, "at_the_highest_stress": 5.72}, "its_nearer_atom_from_a_boundary_A": 0.0}, "roomiest_hole": {"at_0_percent": {"radius_to_the_nearest_nucleus_A": 2.2, "that_atom's_first_distance_from_a_boundary_A": 0}, "at_the_highest_stress": {"radius_to_the_nearest_nucleus_A": 2.4, "that_atom's_first_distance_from_a_boundary_A": 0}, "at_27_percent_not_fully_relaxed": {"radius_to_the_nearest_nucleus_A": 3.0, "that_atom's_first_distance_from_a_boundary_A": 1}}, "largest_sideways_slip_between_neighbours_A": {"at_the_highest_stress": 2.9, "at_27_percent_not_fully_relaxed": 4.3}}}, "result": {"strength_GPa": {"r²SCAN": 9.4, "PBEsol": 12.0, "RPBE": 7.6}, "change_from_the_clean_boundary_percent": {"r²SCAN": -51.1, "PBEsol": -43.8, "RPBE": -48.5}, "agreement": "The methods span 37% of the highest strength. In r²SCAN, PBEsol and RPBE it's weaker than the clean boundary. In r²SCAN a boundary rearranged before its highest stress, so that comparison is less sure. In r²SCAN that strength is of parted grains that only the guests hold. The boundary had first given way at no less than 6.8 GPa in r²SCAN."}, "structure": {"about": "The bicrystal at its highest stress, relaxed in r²SCAN, in Cartesian Å. Its boundaries began near 0.5 and 0.0 of its height.", "cell": [[3.583, 0.0, 0.0], [-1.791, 4.006, 0.0], [0.0, 0.0, 29.744]], "atoms": ["Cu 1.05 1.43 1.94", "Cu 2.84 -0.12 2.91", "Cu -0.74 2.30 3.63", "Cu 1.05 0.73 4.49", "Cu 1.05 3.13 5.35", "Cu -0.74 1.55 6.19", "Cu 1.05 -0.03 7.01", "Cu 1.05 2.38 7.88", "Cu 2.84 0.80 8.70", "Cu 1.05 -0.78 9.54", "Cu 1.04 1.63 10.41", "Cu 2.84 0.06 11.22", "Cu -0.75 2.47 12.02", "Cu 1.06 0.85 12.98", "Cu 0.74 2.56 16.82", "Cu -1.05 4.11 17.78", "Cu 2.53 1.69 18.50", "Cu 0.74 3.26 19.36", "Cu 0.74 0.86 20.22", "Cu 2.53 2.44 21.06", "Cu 0.74 4.02 21.89", "Cu 0.74 1.61 22.75", "Cu -1.05 3.19 23.57", "Cu 0.74 4.77 24.42", "Cu 0.75 2.36 25.28", "Cu -1.05 3.93 26.09", "Cu 2.54 1.52 26.89", "Cu 0.73 3.14 27.85", "Te 4.37 -1.31 14.67", "Te -2.58 5.30 -0.20"]}, "notes_on_the_results": {"doubts": ["In r²SCAN, the boundary with Te had parted by its highest stress, with no bond left between the grains' own atoms, so that stress is what the guest's own bonds bear across the gap, and not what the intact boundary bore."]}, "run_times": ["r²SCAN stresses of the perfect crystal, for its lattice, in VASP (1 atoms): 138 s on 16 vCPUs (AMD EPYC).", "PBEsol stresses of the perfect crystal, for its lattice, in VASP (1 atoms): 50 s on 16 vCPUs (AMD EPYC).", "RPBE stresses of the perfect crystal, for its lattice, in VASP (1 atoms): 86 s on 16 vCPUs (AMD EPYC).", "r²SCAN relaxation in VASP, 23 runs (30 atoms): 1,012 to 10,442 s each on 32 vCPUs (AMD EPYC, Intel Xeon).", "PBEsol relaxation in VASP, 22 runs (30 atoms): 342 to 4,702 s each on 32 vCPUs (AMD EPYC, Intel Xeon).", "RPBE relaxation in VASP, 19 runs (30 atoms): 472 to 2,627 s each on 32 vCPUs (AMD EPYC, Intel Xeon)."]}